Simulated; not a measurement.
{"reaction": "SiH(N(CH3)2)3 + H → SiH(N(CH2)(CH3))(N(CH3)2)2 + H2", "what": "Abstraction in the gas: H takes H from C.", "about": "One reaction of two uncharged molecules in the gas. The first is a precursor for atomic layer or chemical vapour deposition, a fragment of one or the product of its earlier exchanges, and the other a co-reactant, etchant, by-product or radical that it may meet. Such reactions run where doses overlap, and are only analogues of those on a surface. The reaction was listed by rule, so the same pair may react faster in another way, and its molecules may never have been made. Each is taken as a monomer, though some, such as BH3 and many of Al's, dimerise. Formulas show which atoms are joined, and no multiple bonds.", "method": {"program": "PySCF 2.15.1, in Gaussian basis sets with density fitting. Elements beyond Kr have scalar-relativistic core potentials, and lighter ones no relativity.", "search": "The learned potential OrbMol-v2 searched each molecule's shapes, conformers and spins. It sought the path from random guesses with the bonds half made, and by drawing the free molecules together, and followed each saddle down on both sides. Isomers of one complex are taken to interconvert freely.", "structures": "The lowest few forms of each molecule and the lowest path's saddles were relaxed in ωB97X-D3(BJ), in def2-TZVP with def2-SVP on C and H. So were that path's intermediates, and the reactants' complex and the deepest one where the potential binds them by over 34 kJ/mol, in one whole spin. That functional also gave the harmonic vibrations (by finite differences), the dipoles, the Mayer bond orders and the Hirshfeld charges, whose free atoms are spherical, spin-restricted Hartree–Fock ones.", "energies": "Single points on those structures in def2-TZVPD, with no counterpoise correction. ωB97M-V is the main method, and each molecule has the spin that is lowest in it. Open shells are unrestricted, and so is a singlet saddle, pair's complex or molecule with a partly filled d shell, where ωB97X-D3(BJ) finds that lower. Those states were tested for stability only in that functional, from which the others start. The d⁰ molecules of Cr, Ru and Os were tested too, unless a doubt says otherwise, but are taken as open shells only where all four functionals prefer that by 8 kJ/mol or more, since exact exchange favours it. Other singlet molecules are restricted and untested. r²SCAN has no exact exchange, and usually puts barriers too low. Spin–orbit coupling is left out, but for the levels of free O, OH and halogen atoms, which are from separate first-order PBE0 runs in our DFT code.", "thermal_terms": "Ideal gases at 1 bar, of rigid rotors with unscaled harmonic vibrations, each in one conformer. The entropy of modes under about 100 cm⁻¹ is damped by Grimme's formula. All the methods share these terms.", "rates": "Transition-state theory from the free reactants over each saddle, with Eckart's tunnelling. That is in series with their meeting, as hard spheres 5 Å across, and with the products' parting, by detailed balance with such a meeting (or for a single product, with its falling apart at kT/h). They're forward rates, in the limit of high pressure, with any complex in a steady state. An error of 10 kJ/mol changes one eightfold at 300 °C. The shared entropies' error can be tenfold too, and isn't in the spread."}, "known_errors": ["Against measurements on small molecules, ωB97M-V missed three of our five marks. Its reaction enthalpies are off by 7 kJ/mol on average (8%) in 27 cases with no transition metal, which passed, and by 20 (24%) in 14 with one, which missed. Its 16 rates of abstraction are off threefold on average, which passed. Its 12 other rates are off twentyfold, and their changes between like cases by 106%, which missed. The worst are its only two of transition metals: Ti(NMe2)4 with NH3 is ten million times too slow, for no known reason, and Fe(CO)4 with H2, which changes spin, 20,000 times too fast. Its 20 activation energies are off by 7 kJ/mol (42%), which missed. In that order CCSD(T), which lacks that Ti case, is off by 6%, 16%, elevenfold, eightfold and 21%. Four more cases have no calculated rate. Nearly all the rates are of silanes and germanes, and none is of Mo, W, Ru, Rh or Ir, nor of an exchange between centres, a silylation, an addition to an oxo or a transfer of O.", "In 47 random cases with a rate, most of them small, a separate search from other random starts gave one over ten times higher in 1 (2%), by 300,000 times, and over ten times lower in 2.", "DFT refines only the potential's lowest saddle for a stage, unless that fails. "], "molecules": {"SiH(N(CH3)2)3": {"spin": "singlet", "reacting_bonds": ["C–H 1.10 Å, order 0.95"], "charges_e": ["C -0.06"], "dipole_D": 1.03, "symmetry_number": 3}, "H": {"spin": "doublet", "dipole_D": 0.0, "symmetry_number": 1}, "SiH(N(CH2)(CH3))(N(CH3)2)2": {"spin": "doublet", "dipole_D": 0.51, "symmetry_number": 1}, "H2": {"spin": "singlet", "reacting_bonds": ["H–H 0.76 Å, order 1.00"], "dipole_D": 0.0, "symmetry_number": 2}}, "reaction_enthalpy_at_298_K_kJ_mol": {"ωB97M-V": -52.6, "PW6B95-D3(BJ)": -57.5, "PBE0-D3(BJ)": -49.1, "r²SCAN-D4": -66.8, "range": "17.7 kJ/mol, 31% of their mean size", "signs": "agree"}, "of_which_zero_point_kJ_mol": -9.1, "reaction_entropy_at_298_K_J_mol_K": 29.0, "ωB97M-V_reaction_free_energy_at_1_bar_kJ_mol": {"100 °C": -63.6, "200 °C": -66.9, "300 °C": -70.3, "400 °C": -73.9}, "paths": [{"whole_spin": "doublet", "tries": 200, "path": "The lowest found. A lower one may exist.", "stages": [{"saddle_between": "the reactants' complex and the products' complex, by descents on the potential, whose saddle is like this one", "imaginary_mode_cm-1": "1141i", "enthalpy_over_the_free_reactants_at_298_K_kJ_mol": {"ωB97M-V": 10.8, "PW6B95-D3(BJ)": -0.4, "PBE0-D3(BJ)": -4.3, "r²SCAN-D4": -21.0, "range": "31.8 kJ/mol, 348% of their mean size", "signs": "differ"}, "of_which_zero_point_kJ_mol": -5.4, "entropy_at_298_K_J_mol_K": -89.5, "parting": ["C–H 1.27 Å, order 0.60"], "forming": ["H–H 1.06 Å, order 0.36"], "charge_on_the_first_reactants_atoms_e": 0.07, "spin_on_them": 0.5, "structure_Å": "C 0.00 0.00 0.00; H 1.08 0.08 -0.21; H -0.48 -0.45 -0.89; H -0.13 -0.71 0.84; N -0.56 1.30 0.33; C -1.98 1.29 0.59; H -2.32 2.29 0.88; H -2.57 0.98 -0.30; H -2.23 0.59 1.42; Si 0.25 2.78 0.05; H -0.18 3.75 1.10; N 1.96 2.55 0.21; C 2.50 2.13 1.49; H 1.77 2.31 2.29; H 3.42 2.70 1.74; H 2.76 1.06 1.50; C 2.85 2.46 -0.88; H 2.43 2.88 -1.80; H 3.08 1.25 -1.17; H 3.85 2.86 -0.67; N -0.13 3.46 -1.47; C 0.18 4.84 -1.77; H 0.37 5.40 -0.83; H -0.66 5.34 -2.28; H 1.08 4.95 -2.41; C -0.46 2.66 -2.63; H -0.71 1.63 -2.33; H 0.38 2.60 -3.36; H -1.33 3.08 -3.17; H 3.25 0.22 -1.38"}]}], "rates": {"°C": [100, 200, 300, 400], "log10_rate_constant_cm3_per_molecule_and_s": {"ωB97M-V": [-12.2, -11.9, -11.6, -11.3], "PW6B95-D3(BJ)": [-10.9, -10.7, -10.6, -10.5], "PBE0-D3(BJ)": [-10.7, -10.6, -10.5, -10.4], "r²SCAN-D4": [-8.8, -8.9, -9.0, -9.1], "range": [3.4, 3.0, 2.6, 2.2]}, "ωB97M-V_log10_chance_per_collision": [-3.6, -3.3, -3.0, -2.8], "ωB97M-V_limited_at_300_°C_by": "a saddle", "ωB97M-V_tunnelling_factor_at_the_highest_saddle": [2.2, 1.6, 1.4, 1.3]}, "run_times": ["search over shapes, conformers and spins, with the learned potential OrbMol-v2, 2 runs (28 to 29 atoms): 83 to 112 s each on 16 vCPUs (AMD EPYC).", "ωB97X-D3(BJ) relaxations and vibrations, and single points in four functionals, in PySCF, 2 runs (28 to 29 atoms): 1,733 to 2,959 s each on 16 vCPUs (AMD EPYC).", "ωB97X-D3(BJ) relaxations and vibrations, and single points in four functionals, in PySCF, 2 runs (1 to 2 atoms): 3 to 8 s each on 4 vCPUs (AMD EPYC).", "search over shapes, conformers and spins, with the learned potential OrbMol-v2 (2 atoms): 12 s on 4 vCPUs (Intel Xeon).", "search for a reaction's path, with the learned potential OrbMol-v2, 2 runs (30 atoms): 1,149 to 1,771 s each on 16 vCPUs (AMD EPYC).", "ωB97X-D3(BJ) saddle search and vibrations, and single points in four functionals, in PySCF (30 atoms): 3,473 s on 16 vCPUs (AMD EPYC)."]}